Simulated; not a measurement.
{"material": "Ia-3 Lu₂O₃(110) on Ia-3 Dy₂O₃(110)", "family": "junctions of semiconductors and insulators", "design": {"substrate": "Dy2O3", "film": "Lu2O3", "fit": 1}, "method": "One abrupt interface between two stoichiometric slabs in vacuum, at 0 K, with the film strained to the substrate. Indices are on the axes of each space group's standard setting. Each crystal was relaxed beforehand in r²SCAN+rVV10 in VASP. The learned potential PET-MAD ranked its faces and endings, and with D3 chose the arrangement, and but for magnetic metals and some other magnets set the film's thinning and inner displacements and each slab's far face, which DFT holds as they are. r²SCAN+rVV10 in our DFT code (PAW, 480 eV, dipole correction) relaxed up to 6 Å on each side of the interface, and the same atoms of each slab alone, for up to three pairs of endings. The values are those of the pair with the highest work of separation less the cost of its two cuts, which is the potential's less what the bare slabs gain in DFT. Band edges are those of the unstrained bulk crystals in HSE06, plus any spin–orbit shift from r²SCAN in VASP, lined up by the atoms' potentials in each slab's middle, and followed to the interface along any field there.", "check_against_measurements": {"summary": "The valence offsets were compared with published measurements on 103 pairs, whatever face was measured, and the conduction offsets on 40, many of them derived from measured gaps. They were 0.91 and 0.93 eV off (root mean square). Half of the valence offsets were within 0.38 eV, but 19 missed by over 1 eV, and the worst by 3.9 eV. Sorted afterwards, those with a face that is said to be made neutral by a partly filled plane, or with a warning of a field, did no better than predicting no change, and those with a gap of over 6 eV were about 1.2 eV off. The work and the dipole are unchecked. About a fifth of the library was added after this comparison: most of its magnets, ordered alloys and semimetals, every crystal of over 24 atoms, and those with Pr, Nd or a noble gas.", "properties": {"valence offset": {"bar": "missed, with a mean error in a change of 0.92 eV, against a bar of 0.35 and 1.76 for predicting no change", "least_change_taken_as_resolved": "0.95 eV"}, "conduction offset": {"bar": "missed, with a mean error in a change of 0.70 eV, against a bar of 0.35 and 1.42 for predicting no change", "least_change_taken_as_resolved": "0.95 eV"}}}, "warnings": ["The 4f electrons of Dy and Lu are held in the core, as for a trivalent atom, by pslibrary's PAW files with an added f projector that was set by agreement with VASP.", "Only those faces of Dy₂O₃ that have small cells were tried, so it may have one of lower energy.", "Only those faces of Lu₂O₃ that have small cells were tried, so it may have one of lower energy.", "Nothing tests how far the two crystals would react in time, or whether this interface could be grown. Other faces, endings or oxygen contents can give very different values."], "caution": "Some of these results are doubtful; see the notes after them.", "substrate": {"formula": "Dy2O3", "space_group": "Ia-3", "face": "(110)", "cells_in_the_ending": 1, "outer_planes_before_relaxing": "Dy₃O₃, DyO₃ at 0.4 Å, DyO₃ at 1.9 Å, Dy₃O₂ at 2.2 Å", "on_the_relaxed_bare_face": "each element's outermost atom lies at a depth of 0.0 Å for O and 0.0 Å for Dy", "hse06_gap_eV": 5.49, "r2scan_rvv10_gap_without_spin_orbit_coupling_eV": 4.43, "spin_orbit_coupling_included": true, "bare_ionisation_energy_eV": 5.86, "bare_electron_affinity_eV": 0.37}, "film": {"formula": "Lu2O3", "space_group": "Ia-3", "face": "(110)", "cells_in_the_ending": 1, "outer_planes_before_relaxing": "LuO₃, Lu₃O₂ at 0.4 Å, O at 0.6 Å, Lu₃O₃ at 2.0 Å", "on_the_relaxed_bare_face": "each element's outermost atom lies at a depth of 0.0 Å for O and 0.2 Å for Lu", "note": "The lattice lengths are the unstrained crystal's, and the bare levels the strained film's.", "hse06_gap_eV": 5.72, "r2scan_rvv10_gap_without_spin_orbit_coupling_eV": 4.64, "spin_orbit_coupling_included": true, "bare_ionisation_energy_eV": 6.26, "bare_electron_affinity_eV": 0.55}, "fit": "1 cell of Lu₂O₃(110) on 1 of Dy₂O₃(110), with [1-1-1] along [1-1-1], in 79.0 Å² and 200 atoms; the film is strained by +3.2% and +3.2% in the plane and −2.5% along its normal", "values": {"valence_offset_eV": 0.07, "conduction_offset_eV": 0.3, "work_of_separation_J_per_m2": 3.27, "shortest_distance_across_A": 2.17, "interface_dipole_eV": 0.48, "alignment": "between types I and II, as the two valence edges are nearly level"}, "standard_errors": {"work_of_separation_J_per_m2": 0.02, "valence_offset_eV": 0.01, "conduction_offset_eV": 0.01, "interface_dipole_eV": 0.18}, "definitions": {"valence_offset_eV": "The film's valence edge less the substrate's.", "conduction_offset_eV": "The film's conduction edge less the substrate's.", "work_of_separation_J_per_m2": "The energy to part the interface into two relaxed slabs, with the film still strained.", "shortest_distance_across_A": "The shortest distance between an atom of the substrate and one of the film.", "interface_dipole_eV": "How far joining raises the film's levels against the substrate's, from where a common vacuum level puts them.", "standard_errors": "Rough allowances for tied endings, a field in a slab, charge in r²SCAN's bands or a semimetal's gap on the k-mesh. They aren't statistical, and leave out the method's own error."}, "search": ["the learned potential PET-MAD, with D3's dispersion, relaxed 128 placings of 4 pairs of endings, and has a work of separation of 3.15 J/m² for this one", "Dy₂O₃ ends, before relaxing and in one cell of its face, in Dy₃O₃, DyO₃ at 0.4 Å, DyO₃ at 1.9 Å, Dy₃O₂ at 2.2 Å", "Lu₂O₃ ends, before relaxing and in one cell of its face, in LuO₃, Lu₃O₂ at 0.4 Å, O at 0.6 Å, Lu₃O₃ at 2.0 Å", "the potential has no spin, and was given Y in place of Dy"], "other_endings": ["in the same DFT with Dy₂O₃ ending in DyO₃, Dy₃O₂ at 0.4 Å, O at 0.6 Å, Dy₃O₃ at 2.1 Å and Lu₂O₃ ending in Lu₃O₃, LuO₃ at 0.4 Å, LuO₃ at 1.8 Å, Lu₃O₂ at 2.2 Å, which ranks 0.03 J/m² behind: valence offset +0.10 eV, conduction offset +0.32 eV, dipole +0.12 eV and work of separation 3.24 J/m², with a bare ionisation energy of 6.06 eV for Dy₂O₃, a bare ionisation energy of 6.08 eV for Lu₂O₃ and Lu–O nearest across (its joined cell's furthest atom, of O, moved 0.04 Å)", "in the same DFT with Dy₂O₃ ending in DyO₃, Dy₃O₂ at 0.4 Å, O at 0.6 Å, Dy₃O₃ at 2.1 Å, which ranks 0.27 J/m² behind: valence offset +0.03 eV, conduction offset +0.26 eV, dipole +0.24 eV and work of separation 3.00 J/m², with a bare ionisation energy of 6.06 eV for Dy₂O₃ and Lu–O nearest across (its joined cell's furthest atom, of O, moved 0.31 Å)", "another pair of endings ties with the first, in this ranking or in the potential's alone, so its values could have come first"], "bonding": "shortest distance across 2.17 Å (Lu–O, the film's atom first); contacts within 1.17 times their covalent radii and 0.7 Å of both atoms' shortest: Lu–O 7.6 per nm² at 2.17–2.26 Å, O–Dy 7.6 per nm² at 2.23–2.32 Å", "structure": {"cell_A": [[9.154, 0.0, 0.0], [-3.051, 8.63, 0.0], [0.0, 0.0, 50.4]], "symbols": "O Dy O O Dy Dy O O Dy O Dy O O O Dy Dy O O O Dy O Dy O O Dy Dy O O Dy O Dy O O O Dy Dy O O O Dy O Dy O O Dy Dy O O Dy O Dy O O O Dy Dy O O O Dy O Dy O O Dy Dy O O Dy O Dy O O O Dy Dy O O O Dy O Dy O O Dy Dy O O Dy O Dy O O O Dy Dy O O O Dy Lu O O O Lu Lu O O O Lu O Lu O O Lu Lu O O Lu O Lu O O O Lu Lu O O O Lu O Lu O O Lu Lu O O Lu O Lu O O O Lu Lu O O O Lu O Lu O O Lu Lu O O Lu O Lu O O O Lu Lu O O O Lu O Lu O O Lu Lu O O Lu O Lu O O O Lu Lu O O O Lu O Lu O O Lu Lu O O Lu O", "substrate_atoms": 100, "positions_from_the_learned_potential_A": [[0.85, 4.25, 7.66], [4.31, 0.21, 7.85], [3.82, 2.33, 7.72], [6.64, 5.92, 7.88], [1.54, 2.22, 8.03], [4.6, 6.52, 8.06], [2.44, 6.97, 7.92], [-0.66, 1.95, 8.23], [-1.24, 4.16, 8.21], [2.26, 0.02, 8.27], [1.72, 5.34, 9.37], [5.24, 7.82, 9.61], [5.24, 0.81, 9.67], [4.03, 5.22, 9.65], [4.4, 2.99, 9.76], [-1.71, 7.25, 9.69], [6.59, 3.38, 9.91], [2.08, 3.1, 9.95], [-0.47, 5.39, 9.91], [7.47, 1.25, 10.01], [-0.73, 8.53, 11.32], [4.37, 6.62, 11.44], [2.05, 6.43, 11.4], [-0.46, 2.31, 11.59], [-1.51, 4.32, 11.66], [1.52, 8.63, 11.67], [6.58, 6.33, 11.73], [4.05, 2.21, 11.89], [1.73, 2.02, 11.89], [6.84, 0.07, 11.99], [-1.33, 7.41, 13.29], [6.58, 3.23, 13.36], [4.05, 5.57, 13.37], [-0.47, 5.25, 13.45], [1.72, 5.67, 13.53], [7.82, 1.36, 13.53], [2.05, 3.46, 13.6], [0.85, 7.83, 13.68], [0.85, 0.8, 13.69], [4.38, 3.38, 13.77], [3.9, 8.62, 15.08], [7.43, 4.45, 15.16], [-2.32, 6.71, 15.17], [3.78, 1.84, 15.31], [4.58, 6.47, 15.4], [1.53, 2.16, 15.4], [-0.73, 2.48, 15.49], [2.32, 6.24, 15.63], [1.72, 8.49, 15.64], [5.25, 4.32, 15.72], [7.82, 0.94, 17.02], [2.2, 3.51, 17.1], [-0.85, 5.11, 17.11], [1.0, 0.86, 17.19], [-1.72, 7.27, 17.27], [4.38, 2.96, 17.27], [0.47, 7.7, 17.34], [5.11, 7.37, 17.42], [5.63, 1.09, 17.43], [1.33, 5.53, 17.51], [5.38, 4.23, 18.81], [1.33, 2.3, 18.89], [8.16, 2.11, 18.9], [2.58, 6.61, 19.05], [4.58, 0.0, 19.13], [-1.53, 4.32, 19.13], [3.53, 2.02, 19.22], [-2.05, 6.52, 19.36], [4.77, 6.33, 19.37], [0.73, 4.4, 19.45], [4.77, 3.1, 20.77], [0.48, 7.55, 20.85], [1.0, 1.26, 20.86], [5.62, 0.93, 20.94], [7.82, 1.35, 21.0], [1.72, 5.67, 21.01], [5.11, 7.77, 21.09], [6.96, 3.52, 21.17], [3.91, 5.12, 21.18], [-1.72, 7.69, 21.24], [0.86, 4.31, 22.57], [4.38, 0.14, 22.64], [3.78, 2.4, 22.65], [6.83, 6.15, 22.8], [1.53, 2.15, 22.88], [4.58, 6.47, 22.88], [2.33, 6.79, 22.97], [8.42, 1.92, 23.11], [-1.33, 4.17, 23.12], [2.19, 0.0, 23.2], [1.72, 5.26, 24.52], [5.24, 7.82, 24.59], [5.23, 0.8, 24.61], [4.05, 5.19, 24.71], [4.38, 2.96, 24.76], [-1.73, 7.27, 24.75], [6.58, 3.39, 24.84], [2.06, 3.04, 24.92], [-0.48, 5.38, 24.94], [7.42, 1.22, 24.99], [4.36, 3.56, 42.6], [0.69, 0.62, 42.66], [0.97, 7.79, 42.74], [2.2, 3.54, 42.58], [1.73, 5.72, 42.43], [7.9, 1.44, 42.42], [-0.35, 5.41, 42.31], [4.04, 5.57, 42.37], [6.52, 3.12, 42.5], [-1.14, 7.48, 42.28], [6.87, 0.14, 41.18], [1.73, 2.03, 41.16], [4.06, 2.2, 41.02], [6.58, 6.37, 40.89], [7.58, 4.39, 40.94], [4.63, 0.04, 40.87], [-0.46, 2.36, 40.73], [2.12, 6.53, 40.5], [4.43, 6.68, 40.59], [-0.63, 8.52, 40.49], [7.41, 1.27, 39.21], [-0.45, 5.41, 39.18], [2.07, 3.06, 39.22], [6.56, 3.4, 39.07], [4.39, 2.98, 39.0], [-1.71, 7.25, 39.02], [4.07, 5.16, 38.97], [5.3, 0.84, 38.85], [5.26, 7.9, 38.83], [1.73, 5.23, 38.81], [2.18, 0.02, 37.56], [-1.29, 4.19, 37.46], [-0.68, 1.97, 37.47], [2.32, 6.82, 37.34], [1.53, 2.16, 37.24], [4.58, 6.48, 37.24], [6.84, 6.14, 37.15], [3.74, 2.35, 37.01], [4.35, 0.14, 37.02], [0.88, 4.31, 36.93], [-1.73, 7.71, 35.69], [3.91, 5.09, 35.65], [6.94, 3.49, 35.64], [5.09, 7.8, 35.53], [7.82, 1.35, 35.48], [1.74, 5.7, 35.48], [5.66, 0.93, 35.42], [0.97, 1.23, 35.31], [0.45, 7.54, 35.3], [4.79, 3.1, 35.26], [0.72, 4.42, 34.02], [4.78, 6.31, 33.93], [-2.08, 6.47, 33.94], [3.51, 2.02, 33.81], [4.58, 0.01, 33.71], [-1.52, 4.32, 33.71], [2.6, 6.63, 33.62], [8.19, 2.18, 33.48], [1.33, 2.34, 33.49], [5.39, 4.22, 33.4], [1.32, 5.55, 32.17], [5.67, 1.1, 32.12], [5.14, 7.42, 32.11], [0.46, 7.71, 32.01], [-1.71, 7.29, 31.95], [4.37, 2.94, 31.95], [1.02, 0.84, 31.89], [-0.82, 5.16, 31.78], [2.2, 3.55, 31.77], [7.84, 0.93, 31.73], [5.23, 4.34, 30.48], [1.76, 8.5, 30.38], [2.36, 6.28, 30.39], [-0.72, 2.51, 30.26], [4.58, 6.48, 30.15], [1.53, 2.16, 30.16], [3.78, 1.82, 30.07], [-2.35, 6.68, 29.92], [7.4, 4.46, 29.93], [6.98, 0.0, 29.84], [4.37, 3.4, 28.6], [0.86, 0.78, 28.54], [0.84, 7.8, 28.55], [2.05, 3.48, 28.43], [1.72, 5.67, 28.37], [7.84, 1.39, 28.38], [-0.46, 5.25, 28.31], [4.02, 5.55, 28.2], [6.55, 3.23, 28.2], [-1.31, 7.41, 28.15], [6.82, 0.1, 26.91], [1.73, 2.0, 26.81], [4.03, 2.16, 26.84], [6.56, 6.33, 26.69], [-1.53, 4.32, 26.58], [4.58, 0.01, 26.6], [-0.44, 2.33, 26.51], [2.07, 6.48, 26.36], [4.37, 6.64, 26.35], [-0.7, 8.55, 26.27]], "relaxed_positions_A": [[0.85, 4.25, 7.66], [4.31, 0.21, 7.85], [3.82, 2.33, 7.72], [6.64, 5.92, 7.88], [1.54, 2.22, 8.03], [4.6, 6.52, 8.06], [2.44, 6.97, 7.92], [-0.66, 1.95, 8.23], [-1.24, 4.16, 8.21], [2.26, 0.02, 8.27], [1.72, 5.34, 9.37], [5.24, 7.82, 9.61], [5.24, 0.81, 9.67], [4.03, 5.22, 9.65], [4.4, 2.99, 9.76], [-1.71, 7.25, 9.69], [6.59, 3.38, 9.91], [2.08, 3.1, 9.95], [-0.47, 5.39, 9.91], [7.47, 1.25, 10.01], [-0.73, 8.53, 11.32], [4.37, 6.62, 11.44], [2.05, 6.43, 11.4], [-0.46, 2.31, 11.59], [-1.51, 4.32, 11.66], [1.52, 8.63, 11.67], [6.58, 6.33, 11.73], [4.05, 2.21, 11.89], [1.73, 2.02, 11.89], [6.84, 0.07, 11.99], [-1.33, 7.41, 13.29], [6.58, 3.23, 13.36], [4.05, 5.57, 13.37], [-0.47, 5.25, 13.45], [1.72, 5.67, 13.53], [7.82, 1.36, 13.53], [2.05, 3.46, 13.6], [0.85, 7.83, 13.68], [0.85, 0.8, 13.69], [4.38, 3.38, 13.77], [3.9, 8.62, 15.08], [7.43, 4.45, 15.16], [-2.32, 6.71, 15.17], [3.78, 1.84, 15.31], [4.58, 6.47, 15.4], [1.53, 2.16, 15.4], [-0.73, 2.48, 15.49], [2.32, 6.24, 15.63], [1.72, 8.49, 15.64], [5.25, 4.32, 15.72], [7.82, 0.94, 17.02], [2.2, 3.51, 17.1], [-0.85, 5.11, 17.11], [1.0, 0.86, 17.19], [-1.72, 7.27, 17.27], [4.38, 2.96, 17.27], [0.47, 7.7, 17.34], [5.11, 7.37, 17.42], [5.63, 1.09, 17.43], [1.33, 5.53, 17.51], [5.38, 4.23, 18.81], [1.33, 2.3, 18.89], [8.16, 2.11, 18.9], [2.58, 6.61, 19.05], [4.58, 0.0, 19.13], [-1.53, 4.32, 19.13], [3.53, 2.02, 19.22], [-2.05, 6.52, 19.36], [4.77, 6.33, 19.37], [0.73, 4.4, 19.45], [4.77, 3.1, 20.76], [0.48, 7.54, 20.84], [1.0, 1.26, 20.85], [5.62, 0.93, 20.93], [7.82, 1.36, 21.0], [1.72, 5.67, 21.0], [5.1, 7.77, 21.08], [6.95, 3.51, 21.16], [3.9, 5.12, 21.17], [-1.72, 7.69, 21.24], [0.86, 4.31, 22.56], [4.38, 0.14, 22.64], [3.78, 2.4, 22.65], [6.83, 6.15, 22.78], [1.53, 2.16, 22.87], [4.57, 6.47, 22.87], [2.32, 6.78, 22.96], [8.43, 1.92, 23.09], [-1.32, 4.17, 23.11], [2.19, 0.01, 23.18], [1.73, 5.25, 24.51], [5.24, 7.82, 24.58], [5.23, 0.8, 24.6], [4.05, 5.19, 24.7], [4.38, 2.96, 24.75], [-1.73, 7.26, 24.73], [6.59, 3.4, 24.83], [2.06, 3.04, 24.91], [-0.48, 5.38, 24.92], [7.42, 1.23, 24.97], [4.36, 3.56, 42.49], [0.69, 0.62, 42.56], [0.97, 7.79, 42.64], [2.2, 3.54, 42.48], [1.74, 5.72, 42.33], [7.9, 1.45, 42.32], [-0.35, 5.41, 42.21], [4.04, 5.57, 42.27], [6.52, 3.12, 42.4], [-1.14, 7.48, 42.18], [6.88, 0.14, 41.08], [1.74, 2.03, 41.06], [4.06, 2.2, 40.92], [6.58, 6.37, 40.78], [7.59, 4.39, 40.84], [4.63, 0.04, 40.77], [-0.46, 2.36, 40.63], [2.13, 6.54, 40.39], [4.43, 6.68, 40.49], [-0.63, 8.52, 40.39], [7.42, 1.27, 39.11], [-0.45, 5.41, 39.08], [2.07, 3.06, 39.12], [6.57, 3.4, 38.97], [4.39, 2.98, 38.9], [-1.71, 7.25, 38.92], [4.08, 5.16, 38.86], [5.3, 0.85, 38.75], [5.26, 7.9, 38.73], [1.73, 5.23, 38.71], [2.18, 0.02, 37.45], [-1.29, 4.19, 37.36], [-0.67, 1.98, 37.37], [2.32, 6.82, 37.24], [1.53, 2.16, 37.14], [4.58, 6.48, 37.14], [6.84, 6.14, 37.04], [3.74, 2.36, 36.91], [4.35, 0.14, 36.92], [0.88, 4.31, 36.83], [-1.73, 7.71, 35.59], [3.92, 5.09, 35.55], [6.94, 3.49, 35.54], [5.1, 7.8, 35.43], [7.82, 1.35, 35.38], [1.74, 5.7, 35.38], [5.66, 0.93, 35.32], [0.97, 1.23, 35.21], [0.45, 7.55, 35.2], [4.8, 3.1, 35.16], [0.72, 4.42, 33.92], [4.78, 6.31, 33.83], [-2.08, 6.47, 33.84], [3.51, 2.02, 33.71], [4.59, 0.01, 33.61], [-1.52, 4.32, 33.61], [2.61, 6.63, 33.52], [8.19, 2.18, 33.38], [1.33, 2.34, 33.39], [5.39, 4.22, 33.3], [1.32, 5.55, 32.06], [5.67, 1.1, 32.02], [5.14, 7.42, 32.01], [0.46, 7.71, 31.9], [-1.71, 7.29, 31.85], [4.37, 2.94, 31.85], [1.02, 0.85, 31.79], [-0.82, 5.16, 31.68], [2.2, 3.55, 31.67], [7.84, 0.94, 31.63], [5.22, 4.35, 30.39], [1.77, 8.5, 30.31], [2.38, 6.3, 30.32], [-0.71, 2.5, 30.17], [4.58, 6.49, 30.08], [1.53, 2.17, 30.08], [3.78, 1.83, 30.0], [-2.36, 6.67, 29.85], [7.4, 4.46, 29.85], [6.99, 0.0, 29.78], [4.36, 3.41, 28.55], [0.87, 0.79, 28.48], [0.84, 7.79, 28.49], [2.06, 3.48, 28.38], [1.72, 5.68, 28.32], [7.85, 1.4, 28.32], [-0.46, 5.26, 28.25], [4.01, 5.56, 28.15], [6.55, 3.24, 28.15], [-1.3, 7.41, 28.1], [6.82, 0.1, 26.88], [1.74, 1.99, 26.78], [4.02, 2.14, 26.82], [6.56, 6.33, 26.66], [-1.52, 4.33, 26.54], [4.58, 0.01, 26.56], [-0.44, 2.34, 26.49], [2.08, 6.5, 26.33], [4.37, 6.65, 26.32], [-0.69, 8.55, 26.24]], "largest_force_eV_per_A": 0.032}, "notes_on_the_results": {"known_limit": "Where our DFT code holds a lanthanide's 4f shell in the core, it uses pslibrary's PAW files with an added f projector. That projector was set by agreement with VASP, so a repeat in VASP isn't wholly independent. ", "warnings": ["In the slab of Lu₂O₃, the elements' potentials have shifted from the bulk's by amounts that differ by 0.29 eV, and their mean places its edges."]}, "run_times": ["structure search with the learned potential PET-MAD and D3 (200 atoms): 1,126 s on 16 vCPUs (AMD EPYC).", "r²SCAN+rVV10 potentials and edges of a bulk crystal in our DFT code (40 atoms): 9 s on 16 vCPUs (AMD EPYC).", "HSE06 band edges of a bulk crystal in our DFT code, 2 runs (40 atoms): 102 to 116 s each on 60 vCPUs (AMD EPYC).", "r²SCAN+rVV10 potentials and edges of a bulk crystal in our DFT code (40 atoms): 13 s on 16 vCPUs (AMD EPYC).", "r²SCAN+rVV10 relaxation of a slab in our DFT code, 5 runs (100 to 200 atoms): 244 to 2,141 s each on 16 vCPUs (AMD EPYC).", "r²SCAN+rVV10 single point of a slab in our DFT code, 3 runs (200 atoms): 802 to 1,694 s each on 60 vCPUs (Intel Xeon).", "r²SCAN+rVV10 relaxation of a slab in our DFT code, 2 runs (100 atoms): 61 to 68 s each on 16 vCPUs (AMD EPYC).", "r²SCAN+rVV10 single point of a slab in our DFT code, 2 runs (100 atoms): 78 to 98 s each on 16 vCPUs (AMD EPYC).", "r²SCAN+rVV10 single point of a slab in our DFT code, 2 runs (100 atoms): 195 to 298 s each on 16 vCPUs (AMD EPYC, Intel Xeon)."]}